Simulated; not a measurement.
{"property": "how strain changes a point defect's energies", "host": "3C-SiC", "formula": "SiC", "defect": "Mg on a site of Si", "symbol": "Mg_Si", "method": "Plane-wave PAW DFT, in a supercell of 256 sites with one k-point away from Γ, Gaussian smearing of 0.01 eV and no symmetry, at 0 K and without vibrations, dispersion or spin–orbit coupling. Each charge starts from its own lowest site, structure and spin, which a search of many sites, rebonded shapes and random moves had found in r²SCAN and HSE06, without strain. HSE06 relaxed the atoms to 0.005 eV/Å without strain, and to 0.01 at each strain of the series. DD-r²SCAN and r²SCAN each moved the atoms again, without strain. Each method has its own lattice and elastic constants, and its cutoff's middle is 390 eV in HSE06, 450 eV in DD-r²SCAN and 450 eV in r²SCAN. DD-r²SCAN is a dielectric-dependent global hybrid on r²SCAN, whose 15.3% of exact exchange is the inverse of r²SCAN's optical permittivity. G₀W₀ gives only the slope of the host's gap, on r²SCAN's orbitals and lattice and among 6×6×6 k-points. Each relaxed cell was searched for lower electronic states, with an open shell's net spin held. A strained one starts from the unstrained structure and magnetic order, so another form may come lower under strain. Dipoles come from the stress less the perfect supercell's, averaged over the defect's own symmetry. Charged formation energies have Kumagai and Oba's correction, with r²SCAN's static permittivity and its slope in the strain. Their dipoles take the band edge's own slope, in place of the program's estimated offset.", "known_error": "Against measurements, and as a share of their mean size, HSE06 missed the volumes of 12 dopants in Si, Ge, GaAs and diamond by 20% on average, the pressure shifts of 16 levels in Si, Ge, GaAs and InP by 19%, and the traceless dipoles of 6 defects in Si and diamond by 26%, with every clear sign right. Most of those levels' shifts are largely the band's own. No other host was checked, and so no oxide or nitride.", "definitions": "Strain and stress are positive in tension. The conventional cell's a lies along x and its b in the plane of x and y, and tensors are listed as xx, yy, zz, yz, xz and xy. The elastic dipole is minus the formation energy's slope in the strain, with the atoms' chemical potentials fixed. The relaxation volume is that energy's slope in the pressure, where 1 Å³ is 6.24 meV/GPa. It's the crystal's change of volume at a fixed number of sites. An atom's listed neighbours are only its nearest, and may leave out bonds that are over about a tenth longer. A charged defect's values depend on where its electrons go, and have the Fermi level tied to the valence band's top unless they name the conduction band. Where a strain splits either edge, dipoles and slopes take its mean, while the series takes the highest valence state and the lowest conduction one. Under biaxial strain the crystal is a film on the named plane with a free face, and under uniaxial stress a bar along the named direction with free sides, both by linear elasticity. Slopes are for the printed orientation under each equivalent plane or direction. The series takes at each sign the one that lowers the energy most, as if the defect could turn. Each charge is oriented and turned by itself, so the difference of two charges' printed slopes needn't be a level's.", "notes": ["By the search it can also take the charge +1, at which it wasn't strained.", "In HSE06 a first series tipped the charge 0 into a form that is 0.01 eV lower even without strain, and all its values are for that form."], "host_crystal": {"space_group": "F-43m", "a_b_c_Å": {"HSE06": [4.349, 4.349, 4.349], "DD-r²SCAN": [4.344, 4.344, 4.344], "r²SCAN": [4.357, 4.357, 4.357]}, "volume_per_atom_Å3": {"HSE06": 10.28, "DD-r²SCAN": 10.25, "r²SCAN": 10.34}, "bulk_modulus_GPa": {"HSE06": 232, "DD-r²SCAN": 235, "r²SCAN": 226}, "elastic_constants_in_HSE06_GPa": {"C11": 416, "C12": 140, "C44": 259}, "band_gap_eV": {"HSE06": 2.22, "DD-r²SCAN": 2.6, "r²SCAN": 1.72}, "gap_under_pressure_meV_per_GPa": {"HSE06": -2.6, "DD-r²SCAN": -1.9, "r²SCAN": -2.8, "G₀W₀": -0.7}, "dipole_to_add_per_unit_charge_for_the_conduction_band_in_HSE06_eV": [-0.6, -0.6, -0.6, 0.0, 0.0, 0.0]}, "states": [{"charge": 0, "net_spin_μB": 2, "structure_in_HSE06": {"point_group_within_0.04_Å": "mm2", "in_words": "One Mg has 4 C at 2.05 to 2.16 Å, and lies on a site of Si, which in the perfect crystal has 4 neighbours at a mean 1.88 Å. The largest moments, in μB, are 0.43 on C, 0.43 on C, 0.12 on Mg and 0.10 on C.", "nearest_atoms_Å": ["Mg 0.00 0.00 0.00", "C -1.20 -1.20 1.15", "C 1.20 1.20 1.15", "C 1.24 -1.24 -1.26", "C -1.24 1.24 -1.26"]}, "Bader_charges_and_volumes_in_HSE06": "Mg +1.61 e and 5.2 Å³; the perfect host's C -2.86 e and 16.3 Å³; the perfect host's Si +2.86 e and 4.3 Å³", "elastic_dipole_eV": {"HSE06": [11.8, 11.8, 9.2, 0.0, 0.0, 3.1], "DD-r²SCAN": [11.9, 11.9, 9.2, 0.0, 0.0, 3.1], "r²SCAN": [11.3, 11.3, 8.8, 0.0, 0.0, 3.1]}, "relaxation_volume_Å3": {"HSE06": 7.6, "DD-r²SCAN": 7.5, "r²SCAN": 7.4}, "slopes_of_the_formation_energy": {"meV_per_%_of_biaxial_strain": {"(0 0 1)": {"HSE06": -175, "DD-r²SCAN": -178, "r²SCAN": -169}, "(0 1 0), (1 0 0)": {"HSE06": -131, "DD-r²SCAN": -134, "r²SCAN": -128}}, "meV_per_%_of_strain_under_uniaxial_stress": {"[1 1 0]": {"HSE06": -121, "DD-r²SCAN": -124, "r²SCAN": -119}, "[1 -1 0]": {"HSE06": -64, "DD-r²SCAN": -65, "r²SCAN": -60}, "[1 0 -1], [0 1 1], [0 1 -1], [1 0 1]": {"HSE06": -69, "DD-r²SCAN": -71, "r²SCAN": -68}}}}, {"charge": -1, "net_spin_μB": 1, "structure_in_HSE06": {"point_group_within_0.04_Å": "3m", "in_words": "One Mg has 4 C at 2.06 to 2.19 Å, and lies on a site of Si, which in the perfect crystal has 4 neighbours at a mean 1.88 Å. The largest moments, in μB, are 0.46 on C.", "nearest_atoms_Å": ["Mg 0.00 0.00 0.00", "C -1.16 1.16 -1.23", "C -1.16 -1.23 1.16", "C 1.23 1.16 1.16", "C 1.27 -1.27 -1.27"]}, "Bader_charges_and_volumes_in_HSE06": "Mg +1.62 e and 5.0 Å³", "elastic_dipole_eV": {"HSE06": [11.3, 11.3, 11.3, -2.1, 2.1, 2.1], "DD-r²SCAN": [11.4, 11.4, 11.4, -2.2, 2.2, 2.2], "r²SCAN": [10.8, 10.8, 10.8, -2.2, 2.2, 2.2]}, "relaxation_volume_Å3": {"HSE06": 7.8, "DD-r²SCAN": 7.8, "r²SCAN": 7.6}, "relaxation_volume_with_the_Fermi_level_at_the_conduction_band_Å3": {"HSE06": 8.2, "DD-r²SCAN": 8.1, "r²SCAN": 8.1}, "slopes_of_the_formation_energy": {"meV_per_%_of_biaxial_strain": {"(0 0 1), (0 1 0), (1 0 0)": {"HSE06": -150, "DD-r²SCAN": -154, "r²SCAN": -146}}, "meV_per_%_of_strain_under_uniaxial_stress": {"[1 1 0], [0 1 -1], [1 0 1]": {"HSE06": -99, "DD-r²SCAN": -102, "r²SCAN": -98}, "[1 -1 0], [1 0 -1], [0 1 1]": {"HSE06": -59, "DD-r²SCAN": -61, "r²SCAN": -57}}}}, {"charge": -2, "net_spin_μB": 0, "structure_in_HSE06": {"point_group_within_0.04_Å": "-43m", "in_words": "One Mg has 4 C at 2.08 Å, and lies on a site of Si, which in the perfect crystal has 4 neighbours at a mean 1.88 Å.", "nearest_atoms_Å": ["Mg 0.00 0.00 0.00", "C -1.20 1.20 -1.20", "C 1.20 -1.20 -1.20", "C -1.20 -1.20 1.20", "C 1.20 1.20 1.20"]}, "Bader_charges_and_volumes_in_HSE06": "Mg +1.63 e and 4.9 Å³", "elastic_dipole_eV": {"HSE06": [11.9, 11.9, 11.9, 0.0, 0.0, 0.0], "DD-r²SCAN": [12.0, 12.0, 12.0, 0.0, 0.0, 0.0], "r²SCAN": [11.4, 11.4, 11.4, 0.0, 0.0, 0.0]}, "relaxation_volume_Å3": {"HSE06": 8.2, "DD-r²SCAN": 8.2, "r²SCAN": 8.0}, "relaxation_volume_with_the_Fermi_level_at_the_conduction_band_Å3": {"HSE06": 9.0, "DD-r²SCAN": 8.8, "r²SCAN": 8.9}, "slopes_of_the_formation_energy": {"meV_per_%_of_biaxial_strain": {"(0 0 1), (0 1 0), (1 0 0)": {"HSE06": -157, "DD-r²SCAN": -162, "r²SCAN": -154}}, "meV_per_%_of_strain_under_uniaxial_stress": {"[1 1 0], [1 -1 0], [1 0 -1], [0 1 1], [0 1 -1], [1 0 1]": {"HSE06": -83, "DD-r²SCAN": -86, "r²SCAN": -82}}}}], "levels": [{"transition": "(0/-1)", "above_the_valence_band_eV": {"HSE06": 0.82, "DD-r²SCAN": 0.97, "r²SCAN": 0.56}, "growth_of_its_distance_from_the_valence_band_meV_per_GPa": {"HSE06": 2, "DD-r²SCAN": 2, "r²SCAN": 1}, "growth_of_its_distance_from_the_conduction_band_meV_per_GPa": {"HSE06": -4, "DD-r²SCAN": -4, "r²SCAN": -4}}, {"transition": "(-1/-2)", "above_the_valence_band_eV": {"HSE06": 1.27, "DD-r²SCAN": 1.44, "r²SCAN": 0.97}, "growth_of_its_distance_from_the_valence_band_meV_per_GPa": {"HSE06": 2, "DD-r²SCAN": 3, "r²SCAN": 2}, "growth_of_its_distance_from_the_conduction_band_meV_per_GPa": {"HSE06": -5, "DD-r²SCAN": -4, "r²SCAN": -5}}], "agreement_of_the_methods": "Each of the defect's volumes and slopes has 3 methods. Of the 17 that aren't close to zero, they agree on every sign, and their range is a median 4% of the largest size.", "series_in_HSE06": {"hydrostatic_pressure": {"volume_change_%": [-1.5, 0.0, 1.5], "pressure_GPa": [3.59, 0.0, -3.38], "band_gap_eV": [2.214, 2.224, 2.232], "charge_0": {"change_in_formation_energy_meV": [165, 0, -164], "mean_distance_from_Mg_to_its_4_nearest_C_Å": [2.092, 2.106, 2.12]}, "charge_-1": {"change_in_formation_energy_meV": [170, 0, -169], "mean_distance_from_Mg_to_its_4_nearest_C_Å": [2.078, 2.092, 2.106]}, "charge_-2": {"change_in_formation_energy_meV": [178, 0, -178], "mean_distance_from_Mg_to_its_4_nearest_C_Å": [2.063, 2.076, 2.089]}, "(0/-1)_above_the_valence_band_eV": [0.829, 0.824, 0.818], "(-1/-2)_above_the_valence_band_eV": [1.28, 1.273, 1.265]}, "biaxial_strain_on_(0 0 1)_unless_another_is_named": {"strain_%": [-2.0, -1.0, 0.0, 1.0, 2.0], "stress_GPa": [-9.89, -4.78, 0.0, 4.47, 8.65], "volume_change_per_unit_strain": 1.33, "band_gap_eV": [2.02, 2.123, 2.224, 2.052, 1.89], "rise_of_the_valence_top_beyond_its_mean_slope_meV": [89, 42, 0, 77, 153], "what_spin–orbit_coupling_would_add_to_that_rise_meV": [-1, -1, 0, -5, -6], "charge_0": {"plane": ["(0 1 0)", "(0 1 0)", null, "(0 0 1)", "(0 0 1)"], "change_in_formation_energy_meV": [200, 116, 0, -181, -375], "mean_distance_from_Mg_to_its_4_nearest_C_Å": [2.08, 2.093, 2.106, 2.118, 2.13]}, "charge_-1": {"change_in_formation_energy_meV": [170, 99, 0, -237, -487], "mean_distance_from_Mg_to_its_4_nearest_C_Å": [2.068, 2.08, 2.092, 2.104, 2.115]}, "charge_-2": {"change_in_formation_energy_meV": [121, 70, 0, -317, -638], "mean_distance_from_Mg_to_its_4_nearest_C_Å": [2.054, 2.065, 2.076, 2.087, 2.099]}, "(0/-1)_above_the_valence_band_eV": [0.794, 0.806, 0.824, 0.769, 0.712], "(-1/-2)_above_the_valence_band_eV": [1.223, 1.244, 1.273, 1.192, 1.122]}, "uniaxial_stress_along_[1 1 0]_unless_another_is_named": {"strain_%": [-1.0, 0.0, 1.0], "stress_GPa": [-5.02, 0.0, 4.76], "volume_change_per_unit_strain": 0.7, "band_gap_eV": [2.122, 2.224, 2.128], "rise_of_the_valence_top_beyond_its_mean_slope_meV": [70, 0, 40], "what_spin–orbit_coupling_would_add_to_that_rise_meV": [-6, 0, -4], "charge_0": {"direction": ["[1 -1 0]", null, "[1 1 0]"], "change_in_formation_energy_meV": [57, 0, -123], "mean_distance_from_Mg_to_its_4_nearest_C_Å": [2.099, 2.106, 2.111]}, "charge_-1": {"direction": ["[1 -1 0]", null, "[1 1 0]"], "change_in_formation_energy_meV": [-18, 0, -142], "mean_distance_from_Mg_to_its_4_nearest_C_Å": [2.085, 2.092, 2.098]}, "charge_-2": {"change_in_formation_energy_meV": [-58, 0, -167], "mean_distance_from_Mg_to_its_4_nearest_C_Å": [2.07, 2.076, 2.082]}, "(0/-1)_above_the_valence_band_eV": [0.749, 0.824, 0.805], "(-1/-2)_above_the_valence_band_eV": [1.233, 1.273, 1.248]}}, "run_times": ["HSE06 relaxation and search for lower states of the perfect supercell, in the DFT code (256 atoms): 32 s on one H200.", "HSE06 relaxation and search for lower states, in the DFT code, 4 runs (256 atoms): 30 to 33 s each on one H200.", "HSE06 relaxations and searches for lower states under strain of the perfect supercell, in the DFT code, 4 runs (256 atoms): 43 to 72 s each on one H200.", "HSE06 relaxations and searches for lower states under strain of the perfect supercell, in the DFT code (256 atoms): 48 s on one H100.", "HSE06 relaxations and searches for lower states under strain, in the DFT code, 4 runs (256 atoms): 172 to 233 s each on one H200.", "DD-r²SCAN relaxation and search for lower states of the perfect supercell, in the DFT code (256 atoms): 35 s on one H200.", "DD-r²SCAN relaxation and search for lower states, in the DFT code, 3 runs (256 atoms): 40 to 45 s each on one H200.", "r²SCAN relaxation and search for lower states of the perfect supercell, in the DFT code (256 atoms): 128 s on 8 vCPUs (AMD EPYC).", "r²SCAN relaxation and search for lower states, in the DFT code, 3 runs (256 atoms): 165 to 487 s each on 8 vCPUs (AMD EPYC, Intel Xeon)."]}